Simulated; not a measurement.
{"material": "Cmcm TaB(010) on Amm2 BaTiO₃(100)", "family": "metals on semiconductors and insulators", "design": {"substrate": "BaTiO3 Amm2", "film": "TaB", "fit": 1}, "method": "One abrupt interface between two stoichiometric slabs in vacuum, at 0 K, with the film strained to the substrate. Indices are on the axes of each space group's standard setting. Each crystal was relaxed beforehand in r²SCAN+rVV10 in VASP. The learned potential PET-MAD ranked its faces and endings, and with D3 chose the arrangement, and but for magnetic metals and some other magnets set the film's thinning and inner displacements and each slab's far face, which DFT holds as they are. r²SCAN+rVV10 in our DFT code (PAW, 480 eV, dipole correction) relaxed up to 6 Å on each side of the interface, and the same atoms of each slab alone, for up to three pairs of endings. The values are those of the pair with the highest work of separation less the cost of its two cuts, which is the potential's less what the bare slabs gain in DFT. Band edges are those of the unstrained bulk crystals in HSE06, plus any spin–orbit shift from r²SCAN in VASP, lined up by the atoms' potentials in each slab's middle, and followed to the interface along any field there.", "check_against_measurements": {"summary": "The barriers were compared with published measurements on 249 pairs, whatever face was measured and with a pair's two barriers related by its measured gap, and were 0.45 eV off for electrons and 0.53 for holes (root mean square), with the largest misses on wide gaps. Their differences between two substrates under one metal beat predicting none, though for electrons only narrowly without the gaps of over 5 eV, but those between two metals on one substrate didn't: they were 0.44 eV off against 0.38, though 70% of those measured at 0.2 eV or more had the right sign. The works were compared with those of 62 pairs, mostly from liquid drops on ceramics or glass and then raised by 28% (the median by which the solid metals' calculated surface energies exceed their liquids' measured surface tensions), and were 0.76 J/m² too high on average, most of all on nitrides, SiC and diamond, and their differences were worse than predicting none (1.04 against 0.54 J/m²). The dipole is unchecked. Where two metals' barriers were calculated to differ by 0.65 eV or more, the measured difference was typically a third of that, so a ranking of metals is the calculation's, and may not hold in real contacts. The 25 electron barriers that were calculated at 0.6 eV or less, with 1.5 eV or more for holes, were 0.5 eV too low on average. About a fifth of the library was added after this comparison: most of its magnets, ordered alloys and semimetals, every crystal of over 24 atoms, and those with Pr, Nd or a noble gas. Eleven electron barriers with those metals, seven of them Cr's, were then 0.77 eV off, or 0.43 without Cr on BN, which was 2.2 eV too low. Three more were stopped unfinished.", "properties": {"electron barrier": {"bar": "missed, with an error in a change of substrate of 0.63 eV, against a bar of 0.40 and 1.31 for predicting no change", "least_change_taken_as_resolved": "0.65 eV"}, "hole barrier": {"bar": "missed, with an error in a change of substrate of 0.80 eV, against a bar of 0.40 and 1.71 for predicting no change", "least_change_taken_as_resolved": "0.8 eV"}}, "failed": {"a barrier's change between two metals on one substrate": "an error of 0.44 eV, against a bar of 0.40 and 0.38 for predicting no change", "work of separation": "an error in a change of 1.04 J/m², against a bar of 0.45 and 0.54 for predicting no change"}}, "known_limit": "Against measurements of liquid metals on crystals with a gap, this method's works of separation did worse than predicting no change. They are those of ideal, clean faces, and can be many times the measured ones, above all on diamond, SiC and nitrides.", "warnings": ["Nothing tests how far the two crystals would react in time, or whether this interface could be grown. Other faces, endings or oxygen contents can give very different values."], "caution": "Some of these results are doubtful; see the notes after them.", "substrate": {"formula": "BaTiO3", "space_group": "Amm2", "lattice_lengths_A": [3.972, 5.668, 5.683], "face": "(100)", "cells_in_the_ending": 1, "outer_planes_before_relaxing": "TiO₂, BaO at 2.0 Å", "on_the_relaxed_bare_face": "each element's outermost atom lies at a depth of 0.0 Å for O, 0.1 Å for Ti and 1.9 Å for Ba", "hse06_gap_eV": 3.52, "r2scan_rvv10_gap_without_spin_orbit_coupling_eV": 2.44, "spin_orbit_coupling_included": true, "bare_ionisation_energy_eV": 7.52, "bare_electron_affinity_eV": 4.0}, "film": {"formula": "TaB", "space_group": "Cmcm", "lattice_lengths_A": [3.273, 8.664, 3.15], "face": "(010)", "cells_in_the_ending": 1, "outer_planes_before_relaxing": "Ta, B at 0.7 Å, B at 1.8 Å, Ta at 2.5 Å", "on_the_relaxed_bare_face": "each element's outermost atom lies at a depth of 0.0 Å for Ta and 0.8 Å for B", "note": "The lattice lengths are the unstrained crystal's, and the bare levels the strained film's.", "bare_work_function_eV": 4.5}, "fit": "8 cells of TaB(010) on 5 of BaTiO₃(100), with [10-1] along [031], in 80.5 Å² and 221 atoms; the film is strained by +0.6% and −3.0% in the plane and +0.8% along its normal", "values": {"electron_barrier_eV": 0.22, "hole_barrier_eV": 3.3, "work_of_separation_J_per_m2": 3.27, "shortest_distance_across_A": 2.01, "interface_dipole_eV": 0.28}, "standard_errors": {"electron_barrier_eV": 0.2, "hole_barrier_eV": 0.2, "interface_dipole_eV": 0.2}, "definitions": {"electron_barrier_eV": "The substrate's conduction edge less the Fermi level.", "hole_barrier_eV": "The Fermi level less the substrate's valence edge.", "work_of_separation_J_per_m2": "The energy to part the interface into two relaxed slabs, with the film still strained.", "shortest_distance_across_A": "The shortest distance between an atom of the substrate and one of the film.", "interface_dipole_eV": "How far joining raises the film's levels against the substrate's, from where a common vacuum level puts them.", "standard_errors": "Rough allowances for tied endings, a field in a slab, charge in r²SCAN's bands or a semimetal's gap on the k-mesh. They aren't statistical, and leave out the method's own error."}, "search": ["the learned potential PET-MAD, with D3's dispersion, relaxed 32 placings of 4 pairs of endings, and has a work of separation of 3.19 J/m² for this one", "BaTiO₃ ends, before relaxing and in one cell of its face, in TiO₂, BaO at 2.0 Å", "TaB ends, before relaxing and in one cell of its face, in Ta, B at 0.7 Å, B at 1.8 Å, Ta at 2.5 Å"], "other_endings": ["in the same DFT with TaB ending in B, Ta at 0.7 Å, Ta at 2.5 Å, which ranks 1.77 J/m² behind: electron barrier 0.44 eV, hole barrier 3.08 eV, dipole +0.45 eV and work of separation 1.35 J/m², with a bare work function of 4.89 eV for TaB and Ta–O nearest across (its joined cell's furthest atom, of O, moved 0.85 Å; less sure, for the start of a reaction or of mixing)"], "bonding": "shortest distance across 2.01 Å (Ta–O, the film's atom first); contacts within 1.17 times their covalent radii and 0.7 Å of both atoms' shortest: Ta–O 16.1 per nm² at 2.01–2.51 Å, Ta–Ti 7.5 per nm² at 2.61–2.80 Å, B–Ti 1.2 per nm² at 2.82 Å", "structure": {"cell_A": [[-8.016, 4.013, 0.0], [-4.035, -8.027, 0.0], [0.0, 0.0, 44.8]], "symbols": "Ba O Ti O O Ba O Ti O O Ba O Ti O O Ba O Ti O O Ba O Ti O O Ba O Ti O O Ba O Ti O O Ba O Ti O O Ba O Ti O O Ba O Ti O O Ba O Ti O O Ba O Ti O O Ba O Ti O O Ba O Ti O O Ba O Ti O O Ba O Ti O O Ba O Ti O O Ba O Ti O O Ba O Ti O O Ba O Ti O O Ba O Ti O O Ba O Ti O O Ba O Ti O O Ba O Ti O O Ba O Ti O O Ta B B Ta Ta B B Ta Ta B B Ta Ta B B Ta Ta B B Ta Ta B B Ta Ta B B Ta Ta B B Ta Ta B B Ta Ta B B Ta Ta B B Ta Ta B B Ta Ta B B Ta Ta B B Ta Ta B B Ta Ta B B Ta Ta B B Ta Ta B B Ta Ta B B Ta Ta B B Ta Ta B B Ta Ta B B Ta Ta B B Ta Ta B B Ta", "substrate_atoms": 125, "positions_from_the_learned_potential_A": [[-8.03, -4.02, 6.86], [-5.97, -1.95, 6.81], [-6.05, -2.04, 8.7], [-5.99, -3.95, 8.72], [-7.97, -1.97, 8.72], [-8.03, -4.01, 10.75], [-5.97, -1.95, 10.74], [-6.07, -2.05, 12.71], [-5.98, -3.93, 12.71], [-7.95, -1.96, 12.71], [-8.03, -4.01, 14.7], [-5.97, -1.95, 14.7], [-6.07, -2.05, 16.69], [-5.98, -3.93, 16.69], [-7.95, -1.96, 16.69], [-8.03, -4.01, 18.67], [-5.97, -1.95, 18.67], [-6.06, -2.03, 20.59], [-5.99, -3.93, 20.7], [-7.95, -1.95, 20.68], [-8.01, -4.03, 22.57], [-6.02, -1.95, 22.68], [-6.52, -1.77, 24.56], [-5.57, -3.28, 25.13], [-8.26, -2.39, 24.69], [-8.02, -0.0, 6.86], [-5.96, 2.06, 6.81], [-6.04, 1.97, 8.7], [-5.98, 0.07, 8.72], [-7.96, 2.05, 8.72], [-8.02, 0.0, 10.75], [-5.96, 2.06, 10.74], [-6.06, 1.97, 12.71], [-5.97, 0.08, 12.71], [-7.94, 2.06, 12.71], [-8.02, 0.01, 14.7], [-5.96, 2.06, 14.7], [-6.06, 1.97, 16.69], [-5.97, 0.08, 16.69], [-7.94, 2.06, 16.69], [-8.02, 0.01, 18.67], [-5.96, 2.06, 18.67], [-6.0, 1.99, 20.61], [-5.96, 0.07, 20.68], [-7.92, 2.03, 20.65], [-8.02, 0.05, 22.49], [-5.94, 2.12, 22.68], [-5.82, 2.19, 24.7], [-6.19, 0.12, 24.67], [-7.73, 1.98, 25.1], [-4.02, -4.02, 6.86], [-1.96, -1.95, 6.81], [-2.04, -2.04, 8.7], [-9.99, 0.07, 8.72], [-3.95, -1.97, 8.72], [-4.02, -4.01, 10.75], [-1.96, -1.95, 10.74], [-2.05, -2.05, 12.71], [-9.98, 0.08, 12.71], [-3.94, -1.96, 12.71], [-4.02, -4.01, 14.7], [-1.96, -1.95, 14.7], [-2.05, -2.05, 16.69], [-9.98, 0.08, 16.69], [-3.94, -1.96, 16.69], [-4.02, -4.01, 18.67], [-1.96, -1.95, 18.67], [-2.04, -2.03, 20.61], [-1.99, -3.94, 20.66], [-3.94, -1.96, 20.69], [-4.09, -3.87, 22.74], [-1.85, -1.99, 22.66], [-1.61, -2.09, 24.61], [-9.87, -0.01, 24.7], [-3.33, -1.45, 24.91], [-4.01, -0.0, 6.86], [-5.98, -5.96, 6.81], [-6.06, -6.05, 8.7], [-1.97, 0.07, 8.72], [-7.98, -5.98, 8.72], [-4.01, 0.0, 10.75], [-5.98, -5.96, 10.74], [-6.08, -6.06, 12.71], [-1.96, 0.08, 12.71], [-7.96, -5.97, 12.71], [-4.01, 0.01, 14.7], [-5.98, -5.97, 14.7], [-6.08, -6.06, 16.69], [-1.96, 0.08, 16.69], [-7.96, -5.97, 16.69], [-4.01, 0.01, 18.67], [-5.98, -5.97, 18.67], [-6.05, -6.06, 20.62], [-1.96, 0.06, 20.67], [-7.96, -5.99, 20.66], [-4.04, -0.04, 22.65], [-6.0, -6.01, 22.67], [-5.95, -6.46, 24.58], [-1.1, -0.07, 24.72], [-3.87, 1.84, 24.68], [-8.01, 4.01, 6.86], [-9.98, -1.95, 6.81], [-10.07, -2.04, 8.7], [-10.0, -3.95, 8.72], [-3.96, -5.98, 8.72], [-12.04, -4.01, 10.75], [-9.98, -1.95, 10.74], [-10.08, -2.05, 12.71], [-10.0, -3.93, 12.71], [-3.95, -5.97, 12.71], [-12.05, -4.01, 14.7], [-9.98, -1.95, 14.7], [-10.08, -2.05, 16.69], [-10.0, -3.93, 16.69], [-3.95, -5.97, 16.69], [-12.05, -4.01, 18.67], [-9.98, -1.95, 18.67], [-10.09, -1.99, 20.63], [-9.96, -3.93, 20.65], [-3.97, -5.97, 20.65], [-11.95, -4.0, 22.45], [-10.08, -1.94, 22.65], [-10.3, -1.92, 24.63], [-10.29, -3.89, 24.97], [-4.2, -5.63, 24.7], [-9.39, -1.75, 37.99], [-10.4, -3.76, 37.2], [-10.89, -2.25, 36.24], [-7.87, 3.77, 35.47], [-10.89, -2.25, 33.66], [-7.87, 3.77, 32.92], [-9.39, -1.75, 31.87], [-10.4, -3.76, 31.13], [-9.4, -1.77, 29.28], [-10.41, -3.77, 28.41], [-10.9, -2.25, 27.49], [-7.93, 3.7, 26.54], [-4.38, -6.77, 37.99], [-1.36, -0.75, 37.2], [-1.86, 0.76, 36.24], [-2.86, -1.25, 35.47], [-1.85, 0.76, 33.66], [-2.86, -1.25, 32.92], [-4.38, -6.77, 31.87], [-1.35, -0.74, 31.13], [-4.37, -6.77, 29.26], [-1.35, -0.73, 28.54], [-1.84, 0.77, 27.53], [-2.94, -1.25, 26.84], [-5.38, -3.76, 37.99], [-6.39, -5.76, 37.2], [-6.89, -4.26, 36.24], [-3.86, 1.76, 35.47], [-6.88, -4.26, 33.66], [-3.86, 1.76, 32.92], [-5.38, -3.76, 31.87], [-6.39, -5.77, 31.13], [-5.37, -3.77, 29.35], [-6.37, -5.76, 28.55], [-6.91, -4.28, 27.61], [-3.84, 1.77, 26.77], [-8.39, -4.76, 37.99], [-5.36, 1.26, 37.2], [-5.86, 2.77, 36.24], [-6.87, 0.76, 35.47], [-5.86, 2.76, 33.66], [-6.87, 0.76, 32.92], [-8.39, -4.76, 31.87], [-5.37, 1.27, 31.13], [-8.42, -4.77, 29.29], [-5.38, 1.25, 28.53], [-5.87, 2.73, 27.49], [-6.85, 0.65, 26.68], [-7.37, 2.26, 37.99], [-8.38, 0.26, 37.2], [-8.88, 1.76, 36.24], [-9.88, -0.25, 35.47], [-8.87, 1.76, 33.66], [-9.88, -0.25, 32.92], [-7.37, 2.26, 31.87], [-8.38, 0.26, 31.14], [-7.37, 2.28, 29.27], [-8.37, 0.25, 28.57], [-8.9, 1.78, 27.58], [-9.87, -0.2, 26.8], [-2.37, -2.75, 37.99], [-3.37, -4.76, 37.2], [-3.87, -3.26, 36.24], [-4.88, -5.26, 35.47], [-3.87, -3.26, 33.66], [-4.88, -5.26, 32.92], [-2.36, -2.76, 31.87], [-3.37, -4.77, 31.14], [-2.34, -2.75, 29.35], [-3.36, -4.76, 28.56], [-3.81, -3.26, 27.65], [-4.87, -5.15, 26.69], [-3.36, 0.26, 37.99], [-4.37, -1.75, 37.2], [-4.87, -0.24, 36.24], [-5.88, -2.25, 35.47], [-4.87, -0.25, 33.66], [-5.87, -2.25, 32.92], [-3.36, 0.25, 31.87], [-4.37, -1.75, 31.15], [-3.35, 0.28, 29.33], [-4.35, -1.74, 28.68], [-4.87, -0.25, 27.62], [-5.82, -2.35, 26.96], [-6.37, -0.75, 37.99], [-7.38, -2.75, 37.2], [-7.88, -1.25, 36.24], [-8.89, -3.26, 35.47], [-7.88, -1.25, 33.66], [-8.89, -3.26, 32.92], [-6.37, -0.75, 31.87], [-7.39, -2.76, 31.14], [-6.39, -0.75, 29.34], [-7.41, -2.77, 28.61], [-7.87, -1.27, 27.58], [-8.87, -3.21, 26.64]], "relaxed_positions_A": [[-8.03, -4.02, 6.86], [-5.97, -1.95, 6.81], [-6.05, -2.04, 8.7], [-5.99, -3.95, 8.72], [-7.97, -1.97, 8.72], [-8.03, -4.01, 10.75], [-5.97, -1.95, 10.74], [-6.07, -2.05, 12.71], [-5.98, -3.93, 12.71], [-7.95, -1.96, 12.71], [-8.03, -4.01, 14.7], [-5.97, -1.95, 14.7], [-6.07, -2.05, 16.69], [-5.98, -3.93, 16.69], [-7.95, -1.96, 16.69], [-8.03, -4.01, 18.67], [-5.97, -1.95, 18.67], [-6.06, -2.02, 20.61], [-6.0, -3.94, 20.69], [-7.96, -1.95, 20.68], [-8.03, -4.04, 22.57], [-6.02, -1.97, 22.68], [-6.5, -1.78, 24.52], [-5.57, -3.3, 25.18], [-8.23, -2.39, 24.68], [-8.02, -0.0, 6.86], [-5.96, 2.06, 6.81], [-6.04, 1.97, 8.7], [-5.98, 0.07, 8.72], [-7.96, 2.05, 8.72], [-8.02, 0.0, 10.75], [-5.96, 2.06, 10.74], [-6.06, 1.97, 12.71], [-5.97, 0.08, 12.71], [-7.94, 2.06, 12.71], [-8.02, 0.01, 14.7], [-5.96, 2.06, 14.7], [-6.06, 1.97, 16.69], [-5.97, 0.08, 16.69], [-7.94, 2.06, 16.69], [-8.02, 0.01, 18.67], [-5.96, 2.06, 18.67], [-5.99, 2.0, 20.65], [-5.96, 0.05, 20.69], [-7.94, 2.04, 20.66], [-8.03, 0.05, 22.51], [-5.94, 2.1, 22.68], [-5.8, 2.23, 24.75], [-6.25, 0.08, 24.68], [-7.72, 2.0, 25.16], [-4.02, -4.02, 6.86], [-1.96, -1.95, 6.81], [-2.04, -2.04, 8.7], [-9.99, 0.07, 8.72], [-3.95, -1.97, 8.72], [-4.02, -4.01, 10.75], [-1.96, -1.95, 10.74], [-2.05, -2.05, 12.71], [-9.98, 0.08, 12.71], [-3.94, -1.96, 12.71], [-4.02, -4.01, 14.7], [-1.96, -1.95, 14.7], [-2.05, -2.05, 16.69], [-9.98, 0.08, 16.69], [-3.94, -1.96, 16.69], [-4.02, -4.01, 18.67], [-1.96, -1.95, 18.67], [-2.03, -2.01, 20.62], [-1.99, -3.95, 20.66], [-3.93, -1.96, 20.7], [-4.07, -3.89, 22.72], [-1.85, -1.98, 22.68], [-1.65, -2.08, 24.61], [-9.83, -0.0, 24.7], [-3.38, -1.46, 24.91], [-4.01, -0.0, 6.86], [-5.98, -5.96, 6.81], [-6.06, -6.05, 8.7], [-1.97, 0.07, 8.72], [-7.98, -5.98, 8.72], [-4.01, 0.0, 10.75], [-5.98, -5.96, 10.74], [-6.08, -6.06, 12.71], [-1.96, 0.08, 12.71], [-7.96, -5.97, 12.71], [-4.01, 0.01, 14.7], [-5.98, -5.97, 14.7], [-6.08, -6.06, 16.69], [-1.96, 0.08, 16.69], [-7.96, -5.97, 16.69], [-4.01, 0.01, 18.67], [-5.98, -5.97, 18.67], [-6.05, -6.05, 20.66], [-1.96, 0.05, 20.67], [-7.98, -6.0, 20.66], [-4.05, -0.03, 22.64], [-6.01, -6.03, 22.66], [-5.96, -6.47, 24.6], [-1.12, -0.09, 24.77], [-3.87, 1.82, 24.67], [-8.01, 4.01, 6.86], [-9.98, -1.95, 6.81], [-10.07, -2.04, 8.7], [-10.0, -3.95, 8.72], [-3.96, -5.98, 8.72], [-12.04, -4.01, 10.75], [-9.98, -1.95, 10.74], [-10.08, -2.05, 12.71], [-10.0, -3.93, 12.71], [-3.95, -5.97, 12.71], [-12.05, -4.01, 14.7], [-9.98, -1.95, 14.7], [-10.08, -2.05, 16.69], [-10.0, -3.93, 16.69], [-3.95, -5.97, 16.69], [-12.05, -4.01, 18.67], [-9.98, -1.95, 18.67], [-10.09, -1.98, 20.66], [-9.97, -3.95, 20.65], [-3.98, -5.97, 20.66], [-11.94, -4.0, 22.48], [-10.07, -1.94, 22.64], [-10.3, -1.91, 24.66], [-10.3, -3.87, 24.97], [-4.19, -5.65, 24.68], [-9.37, -1.74, 38.05], [-10.38, -3.75, 37.26], [-10.88, -2.24, 36.29], [-7.85, 3.78, 35.52], [-10.88, -2.24, 33.72], [-7.85, 3.78, 32.97], [-9.37, -1.74, 31.93], [-10.38, -3.75, 31.18], [-9.39, -1.76, 29.31], [-10.4, -3.76, 28.45], [-10.88, -2.25, 27.5], [-7.93, 3.71, 26.58], [-4.37, -6.76, 38.05], [-1.34, -0.74, 37.26], [-1.84, 0.77, 36.29], [-2.85, -1.24, 35.52], [-1.84, 0.77, 33.72], [-2.85, -1.24, 32.97], [-4.37, -6.76, 31.93], [-1.33, -0.73, 31.18], [-4.36, -6.76, 29.31], [-1.34, -0.73, 28.57], [-1.83, 0.78, 27.54], [-2.91, -1.24, 26.85], [-5.36, -3.75, 38.05], [-6.37, -5.75, 37.26], [-6.87, -4.25, 36.29], [-3.84, 1.77, 35.52], [-6.87, -4.25, 33.72], [-3.84, 1.77, 32.97], [-5.36, -3.75, 31.93], [-6.37, -5.75, 31.18], [-5.37, -3.75, 29.37], [-6.36, -5.76, 28.54], [-6.9, -4.27, 27.61], [-3.84, 1.8, 26.77], [-8.38, -4.75, 38.05], [-5.35, 1.27, 37.26], [-5.85, 2.77, 36.29], [-6.86, 0.77, 35.52], [-5.85, 2.77, 33.72], [-6.86, 0.77, 32.97], [-8.38, -4.75, 31.93], [-5.35, 1.27, 31.18], [-8.41, -4.75, 29.33], [-5.37, 1.26, 28.54], [-5.86, 2.76, 27.52], [-6.82, 0.66, 26.69], [-7.35, 2.27, 38.05], [-8.36, 0.27, 37.26], [-8.86, 1.77, 36.29], [-9.87, -0.24, 35.52], [-8.86, 1.77, 33.72], [-9.87, -0.24, 32.97], [-7.35, 2.27, 31.93], [-8.36, 0.27, 31.19], [-7.36, 2.28, 29.32], [-8.35, 0.27, 28.58], [-8.88, 1.79, 27.61], [-9.86, -0.18, 26.8], [-2.35, -2.74, 38.05], [-3.36, -4.75, 37.26], [-3.86, -3.25, 36.29], [-4.87, -5.25, 35.52], [-3.86, -3.25, 33.72], [-4.87, -5.25, 32.97], [-2.35, -2.75, 31.93], [-3.36, -4.76, 31.18], [-2.32, -2.74, 29.38], [-3.35, -4.76, 28.57], [-3.79, -3.25, 27.66], [-4.84, -5.16, 26.69], [-3.35, 0.27, 38.05], [-4.36, -1.74, 37.26], [-4.85, -0.24, 36.29], [-5.86, -2.24, 35.52], [-4.85, -0.24, 33.72], [-5.86, -2.24, 32.97], [-3.35, 0.26, 31.93], [-4.35, -1.74, 31.2], [-3.33, 0.29, 29.36], [-4.32, -1.73, 28.7], [-4.86, -0.24, 27.63], [-5.79, -2.35, 26.97], [-6.36, -0.74, 38.05], [-7.37, -2.74, 37.26], [-7.87, -1.24, 36.29], [-8.87, -3.25, 35.52], [-7.87, -1.24, 33.72], [-8.87, -3.25, 32.97], [-6.36, -0.74, 31.93], [-7.37, -2.75, 31.19], [-6.37, -0.75, 29.37], [-7.39, -2.76, 28.62], [-7.86, -1.26, 27.58], [-8.87, -3.22, 26.68]], "largest_force_eV_per_A": 0.056}, "notes_on_the_results": {"warnings": ["The Fermi level has reached r²SCAN's own conduction band, whose carriers hold it back, so the barriers are less sure. The edges are read just behind the relaxed atoms.", "The crystals have begun to react or mix, and the values include that. These atoms have lost at least half of their shortest bonds to their own crystal, and are bonded to the other: 2 O of BaTiO₃ (from Ti to Ta)."]}, "run_times": ["structure search with the learned potential PET-MAD and D3 (221 atoms): 490 s on 16 vCPUs (AMD EPYC).", "r²SCAN+rVV10 potentials and edges of a bulk crystal in our DFT code (5 atoms): 17 s on 16 vCPUs (Intel Xeon).", "HSE06 band edges of a bulk crystal in our DFT code (5 atoms): 19 s on 16 vCPUs (Intel Xeon).", "r²SCAN+rVV10 relaxation of a slab in our DFT code, 5 runs (96 to 221 atoms): 50 to 1,234 s each on 16 vCPUs (AMD EPYC, Intel Xeon).", "r²SCAN+rVV10 single point of a slab in our DFT code, 2 runs (221 atoms): 258 to 296 s each on 60 vCPUs (Intel Xeon).", "r²SCAN+rVV10 single point of a slab in our DFT code, 3 runs (96 to 125 atoms): 37 to 202 s each on 16 vCPUs (AMD EPYC, Intel Xeon)."]}